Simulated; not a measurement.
{"material": "F-43m AgI(110) on F-43m CdTe(110)", "family": "junctions of semiconductors and insulators", "design": {"substrate": "CdTe", "film": "AgI", "fit": 1}, "method": "One abrupt interface between two stoichiometric slabs in vacuum, at 0 K, with the film strained to the substrate. Indices are on the axes of each space group's standard setting. Each crystal was relaxed beforehand in r²SCAN+rVV10 in VASP. The learned potential PET-MAD ranked its faces and endings, and with D3 chose the arrangement, and but for magnetic metals and some other magnets set the film's thinning and inner displacements and each slab's far face, which DFT holds as they are. r²SCAN+rVV10 in our DFT code (PAW, 480 eV, dipole correction) relaxed up to 6 Å on each side of the interface, and the same atoms of each slab alone, for up to three pairs of endings. The values are those of the pair with the highest work of separation less the cost of its two cuts, which is the potential's less what the bare slabs gain in DFT. Band edges are those of the unstrained bulk crystals in HSE06, plus any spin–orbit shift from r²SCAN in VASP, lined up by the atoms' potentials in each slab's middle, and followed to the interface along any field there.", "check_against_measurements": {"summary": "The valence offsets were compared with published measurements on 103 pairs, whatever face was measured, and the conduction offsets on 40, many of them derived from measured gaps. They were 0.91 and 0.93 eV off (root mean square). Half of the valence offsets were within 0.38 eV, but 19 missed by over 1 eV, and the worst by 3.9 eV. Sorted afterwards, those with a face that is said to be made neutral by a partly filled plane, or with a warning of a field, did no better than predicting no change, and those with a gap of over 6 eV were about 1.2 eV off. The work and the dipole are unchecked. About a fifth of the library was added after this comparison: most of its magnets, ordered alloys and semimetals, every crystal of over 24 atoms, and those with Pr, Nd or a noble gas.", "properties": {"valence offset": {"bar": "missed, with a mean error in a change of 0.92 eV, against a bar of 0.35 and 1.76 for predicting no change", "least_change_taken_as_resolved": "0.95 eV"}, "conduction offset": {"bar": "missed, with a mean error in a change of 0.70 eV, against a bar of 0.35 and 1.42 for predicting no change", "least_change_taken_as_resolved": "0.95 eV"}}}, "known_limit": "Our DFT code often warns that a k-mesh, which is shifted off Γ, lacks the crystal's symmetry. For 107 bulk crystals with that warning, the HSE06 gaps were within 0.1 eV of VASP's. Its effect on the slabs is untested.", "warnings": ["Nothing tests how far the two crystals would react in time, or whether this interface could be grown. Other faces, endings or oxygen contents can give very different values."], "caution": "Some of these results are doubtful; see the notes after them.", "substrate": {"formula": "CdTe", "space_group": "F-43m", "lattice_lengths_A": [6.527, 6.527, 6.527], "face": "(110)", "cells_in_the_ending": 1, "outer_planes_before_relaxing": "CdTe, CdTe at 2.3 Å", "on_the_relaxed_bare_face": "each element's outermost atom lies at a depth of 0.0 Å for Te and 0.8 Å for Cd", "hse06_gap_eV": 1.29, "r2scan_rvv10_gap_without_spin_orbit_coupling_eV": 1.17, "spin_orbit_coupling_included": true, "bare_ionisation_energy_eV": 5.45, "bare_electron_affinity_eV": 4.16}, "film": {"formula": "AgI", "space_group": "F-43m", "lattice_lengths_A": [6.512, 6.512, 6.512], "face": "(110)", "cells_in_the_ending": 1, "outer_planes_before_relaxing": "AgI, AgI at 2.3 Å", "on_the_relaxed_bare_face": "each element's outermost atom lies at a depth of 0.0 Å for I and 1.3 Å for Ag", "note": "The lattice lengths are the unstrained crystal's, and the bare levels the strained film's.", "hse06_gap_eV": 2.28, "r2scan_rvv10_gap_without_spin_orbit_coupling_eV": 1.75, "spin_orbit_coupling_included": true, "bare_ionisation_energy_eV": 6.18, "bare_electron_affinity_eV": 3.9}, "fit": "1 cell of AgI(110) on 1 of CdTe(110), with [1-10] along [1-10], in 30.1 Å² and 36 atoms; the film is strained by +0.2% and +0.2% in the plane and −0.3% along its normal", "values": {"valence_offset_eV": -0.34, "conduction_offset_eV": 0.65, "work_of_separation_J_per_m2": 0.55, "shortest_distance_across_A": 2.72, "interface_dipole_eV": 0.39, "alignment": "straddling (type I), with the lower conduction edge in CdTe and the higher valence edge in CdTe"}, "standard_errors": {}, "definitions": {"valence_offset_eV": "The film's valence edge less the substrate's.", "conduction_offset_eV": "The film's conduction edge less the substrate's.", "work_of_separation_J_per_m2": "The energy to part the interface into two relaxed slabs, with the film still strained.", "shortest_distance_across_A": "The shortest distance between an atom of the substrate and one of the film.", "interface_dipole_eV": "How far joining raises the film's levels against the substrate's, from where a common vacuum level puts them."}, "search": ["the learned potential PET-MAD, with D3's dispersion, relaxed 32 placings, and has a work of separation of 0.56 J/m² for this one", "CdTe ends, before relaxing and in one cell of its face, in CdTe, CdTe at 2.3 Å", "AgI ends, before relaxing and in one cell of its face, in AgI, AgI at 2.3 Å"], "other_endings": [], "bonding": "shortest distance across 2.72 Å (Ag–Te, the film's atom first); contacts within 1.17 times their covalent radii and 0.7 Å of both atoms' shortest: Ag–Te 3.3 per nm² at 2.72 Å, I–Cd 3.3 per nm² at 2.96 Å", "structure": {"cell_A": [[4.615, 0.0, 0.0], [0.0, 6.527, 0.0], [0.0, 0.0, 53.76]], "symbols": "Cd Te Cd Te Cd Te Cd Te Cd Te Cd Te Cd Te Cd Te Cd Te Cd Te Ag I Ag I Ag I Ag I Ag I Ag I Ag I Ag I", "substrate_atoms": 20, "positions_from_the_learned_potential_A": [[2.3, 3.73, 7.93], [4.61, 5.04, 7.12], [4.61, 6.46, 9.54], [2.3, 1.58, 9.67], [2.31, 3.26, 11.93], [0.0, 4.9, 11.93], [0.0, 6.53, 14.24], [2.31, 1.63, 14.24], [2.31, 3.26, 16.55], [0.0, 4.9, 16.55], [0.0, 0.0, 18.86], [2.31, 1.63, 18.86], [2.31, 3.26, 21.16], [0.0, 4.9, 21.16], [0.0, 0.0, 23.47], [2.31, 1.63, 23.47], [2.34, 3.24, 25.8], [0.03, 4.87, 25.76], [0.02, 0.15, 27.9], [2.33, 1.7, 28.13], [0.08, 1.16, 45.24], [2.39, 1.89, 46.64], [2.48, 3.39, 44.31], [0.16, 5.1, 44.09], [0.12, 0.31, 41.86], [2.43, 1.94, 41.86], [2.43, 3.58, 39.56], [0.12, 5.2, 39.56], [0.12, 0.31, 37.27], [2.43, 1.94, 37.27], [2.43, 3.58, 34.97], [0.12, 5.2, 34.97], [0.02, 0.29, 32.64], [2.34, 1.92, 32.69], [2.36, 3.4, 30.25], [0.05, 5.09, 30.39]], "relaxed_positions_A": [[2.3, 3.73, 7.93], [4.61, 5.04, 7.12], [4.61, 6.46, 9.54], [2.3, 1.58, 9.67], [2.31, 3.26, 11.93], [0.0, 4.9, 11.93], [0.0, 6.53, 14.24], [2.31, 1.63, 14.24], [2.31, 3.26, 16.55], [0.0, 4.9, 16.55], [0.0, 0.0, 18.86], [2.31, 1.63, 18.86], [2.31, 3.26, 21.16], [0.0, 4.9, 21.16], [0.0, 0.0, 23.47], [2.31, 1.63, 23.47], [2.34, 3.24, 25.8], [0.03, 4.87, 25.76], [0.02, 0.15, 27.9], [2.33, 1.7, 28.13], [0.08, 1.16, 45.24], [2.39, 1.89, 46.64], [2.48, 3.39, 44.31], [0.16, 5.1, 44.09], [0.12, 0.31, 41.86], [2.43, 1.94, 41.86], [2.43, 3.58, 39.56], [0.12, 5.2, 39.56], [0.12, 0.31, 37.27], [2.43, 1.94, 37.27], [2.43, 3.58, 34.97], [0.12, 5.2, 34.97], [0.02, 0.29, 32.64], [2.34, 1.92, 32.69], [2.36, 3.4, 30.25], [0.05, 5.09, 30.39]], "largest_force_eV_per_A": 0.028}, "notes_on_the_results": {"warnings": ["Alone, the slab of AgI has rearranged, moving an atom of Ag by 1.5 Å. Its bare levels are that slab's, and the work is measured against it."]}, "run_times": ["structure search with the learned potential PET-MAD and D3 (36 atoms): 76 s on 16 vCPUs (AMD EPYC).", "r²SCAN+rVV10 potentials and edges of a bulk crystal in our DFT code, 2 runs (2 atoms): 4 to 6 s each on 16 vCPUs (AMD EPYC).", "HSE06 band edges of a bulk crystal in our DFT code, 2 runs (2 atoms): 8 to 9 s each on 16 vCPUs (AMD EPYC).", "r²SCAN+rVV10 relaxation of a slab in our DFT code, 3 runs (16 to 36 atoms): 16 to 47 s each on 16 vCPUs (AMD EPYC).", "r²SCAN+rVV10 single point of a slab in our DFT code, 3 runs (16 to 36 atoms): 22 to 55 s each on 16 vCPUs (AMD EPYC, Intel Xeon)."]}